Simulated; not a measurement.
{"material": "P-6m2 ZrTe(10-11) on I4/mcm Ba₃SiO₅(112)", "family": "metals on semiconductors and insulators", "design": {"substrate": "Ba3SiO5", "film": "ZrTe", "fit": 1}, "method": "One abrupt interface between two stoichiometric slabs in vacuum, at 0 K, with the film strained to the substrate. Indices are on the axes of each space group's standard setting. Each crystal was relaxed beforehand in r²SCAN+rVV10 in VASP. The learned potential PET-MAD ranked its faces and endings, and with D3 chose the arrangement, and but for magnetic metals and some other magnets set the film's thinning and inner displacements and each slab's far face, which DFT holds as they are. r²SCAN+rVV10 in our DFT code (PAW, 480 eV, dipole correction) relaxed up to 6 Å on each side of the interface, and the same atoms of each slab alone, for up to three pairs of endings. The values are those of the pair with the highest work of separation less the cost of its two cuts, which is the potential's less what the bare slabs gain in DFT. Band edges are those of the unstrained bulk crystals in HSE06, plus any spin–orbit shift from r²SCAN in VASP, lined up by the atoms' potentials in each slab's middle, and followed to the interface along any field there.", "check_against_measurements": {"summary": "The barriers were compared with published measurements on 249 pairs, whatever face was measured and with a pair's two barriers related by its measured gap, and were 0.45 eV off for electrons and 0.53 for holes (root mean square), with the largest misses on wide gaps. Their differences between two substrates under one metal beat predicting none, though for electrons only narrowly without the gaps of over 5 eV, but those between two metals on one substrate didn't: they were 0.44 eV off against 0.38, though 70% of those measured at 0.2 eV or more had the right sign. The works were compared with those of 62 pairs, mostly from liquid drops on ceramics or glass and then raised by 28% (the median by which the solid metals' calculated surface energies exceed their liquids' measured surface tensions), and were 0.76 J/m² too high on average, most of all on nitrides, SiC and diamond, and their differences were worse than predicting none (1.04 against 0.54 J/m²). The dipole is unchecked. Where two metals' barriers were calculated to differ by 0.65 eV or more, the measured difference was typically a third of that, so a ranking of metals is the calculation's, and may not hold in real contacts. The 25 electron barriers that were calculated at 0.6 eV or less, with 1.5 eV or more for holes, were 0.5 eV too low on average. About a fifth of the library was added after this comparison: most of its magnets, ordered alloys and semimetals, every crystal of over 24 atoms, and those with Pr, Nd or a noble gas. Eleven electron barriers with those metals, seven of them Cr's, were then 0.77 eV off, or 0.43 without Cr on BN, which was 2.2 eV too low. Three more were stopped unfinished.", "properties": {"electron barrier": {"bar": "missed, with an error in a change of substrate of 0.63 eV, against a bar of 0.40 and 1.31 for predicting no change", "least_change_taken_as_resolved": "0.65 eV"}, "hole barrier": {"bar": "missed, with an error in a change of substrate of 0.80 eV, against a bar of 0.40 and 1.71 for predicting no change", "least_change_taken_as_resolved": "0.8 eV"}}, "failed": {"a barrier's change between two metals on one substrate": "an error of 0.44 eV, against a bar of 0.40 and 0.38 for predicting no change", "work of separation": "an error in a change of 1.04 J/m², against a bar of 0.45 and 0.54 for predicting no change"}}, "known_limit": "Against measurements of liquid metals on crystals with a gap, this method's works of separation did worse than predicting no change. They are those of ideal, clean faces, and can be many times the measured ones, above all on diamond, SiC and nitrides. Our DFT code often warns that a k-mesh, which is shifted off Γ, lacks the crystal's symmetry. For 107 bulk crystals with that warning, the HSE06 gaps were within 0.1 eV of VASP's. Its effect on the slabs is untested.", "warnings": ["Nothing tests how far the two crystals would react in time, or whether this interface could be grown. Other faces, endings or oxygen contents can give very different values."], "caution": "Some of these results are doubtful; see the notes after them.", "substrate": {"formula": "Ba3SiO5", "space_group": "I4/mcm", "lattice_lengths_A": [7.252, 7.252, 11.241], "face": "(112)", "cells_in_the_ending": 1, "outer_planes_before_relaxing": "Ba₂O, BaO₂ at 1.3 Å, O at 1.6 Å, Si₂O₂ at 1.9 Å (the cut goes through a plane of Ba₄O₂, and leaves it partly filled, with Ba₂O)", "on_the_relaxed_bare_face": "each element's outermost atom lies at a depth of 0.0 Å for Ba, 0.2 Å for O and 1.7 Å for Si", "hse06_gap_eV": 4.94, "r2scan_rvv10_gap_without_spin_orbit_coupling_eV": 3.93, "spin_orbit_coupling_included": true, "bare_ionisation_energy_eV": 3.23, "bare_electron_affinity_eV": -1.71}, "film": {"formula": "ZrTe", "space_group": "P-6m2", "lattice_lengths_A": [3.785, 3.785, 3.873], "face": "(10-11)", "cells_in_the_ending": 1, "outer_planes_before_relaxing": "Zr, Te at 0.4 Å, Zr at 2.5 Å, Te at 2.9 Å", "on_the_relaxed_bare_face": "each element's outermost atom lies at a depth of 0.0 Å for Te and 0.2 Å for Zr", "note": "The lattice lengths are the unstrained crystal's, and the bare levels the strained film's.", "bare_work_function_eV": 3.24}, "fit": "4 cells of ZrTe(10-11) on 1 of Ba₃SiO₅(112), with [1-210] along [11-1], in 78.0 Å² and 130 atoms; the film is strained by +1.1% and +0.5% in the plane and −0.2% along its normal", "values": {"electron_barrier_eV": 3.06, "hole_barrier_eV": 1.88, "work_of_separation_J_per_m2": 0.68, "shortest_distance_across_A": 2.05, "interface_dipole_eV": 1.89}, "standard_errors": {}, "definitions": {"electron_barrier_eV": "The substrate's conduction edge less the Fermi level.", "hole_barrier_eV": "The Fermi level less the substrate's valence edge.", "work_of_separation_J_per_m2": "The energy to part the interface into two relaxed slabs, with the film still strained.", "shortest_distance_across_A": "The shortest distance between an atom of the substrate and one of the film.", "interface_dipole_eV": "How far joining raises the film's levels against the substrate's, from where a common vacuum level puts them."}, "search": ["the learned potential PET-MAD, with D3's dispersion, relaxed 32 placings, and has a work of separation of 0.72 J/m² for this one", "Ba₃SiO₅ ends, before relaxing and in one cell of its face, in Ba₂O, BaO₂ at 1.3 Å, O at 1.6 Å, Si₂O₂ at 1.9 Å (the cut goes through a plane of Ba₄O₂, and leaves it partly filled, with Ba₂O)", "ZrTe ends, before relaxing and in one cell of its face, in Zr, Te at 0.4 Å, Zr at 2.5 Å, Te at 2.9 Å"], "other_endings": [], "bonding": "shortest distance across 2.05 Å (Zr–O, the film's atom first); contacts within 1.17 times their covalent radii and 0.7 Å of both atoms' shortest: Zr–O 1.3 per nm² at 2.05 Å, Te–Ba 5.1 per nm² at 3.32–3.93 Å, Zr–Ba 5.1 per nm² at 3.55–4.22 Å", "structure": {"cell_A": [[7.608, 0.0, 0.0], [0.0, 10.256, 0.0], [0.0, 0.0, 44.8]], "symbols": "Ba Ba O O O Ba O Si Si O O O Ba O O O Ba Ba Ba Ba O O O Ba O Si Si O O O Ba O O O Ba Ba Ba Ba O O O Ba O Si Si O O O Ba O O O Ba Ba Ba Ba O O O Ba O Si Si O O O Ba O O O Ba Ba Ba Ba O O O Ba O Si Si O O O Ba O O O Ba Ba Te Zr Te Zr Te Zr Te Zr Te Zr Te Zr Te Zr Te Zr Te Zr Te Zr Te Zr Te Zr Te Zr Te Zr Te Zr Te Zr Te Zr Te Zr Te Zr Te Zr", "substrate_atoms": 90, "positions_from_the_learned_potential_A": [[4.02, 5.11, 6.87], [6.89, 0.66, 6.71], [4.86, 2.61, 6.91], [6.08, 6.34, 7.97], [6.07, 8.96, 7.82], [0.96, 7.55, 7.85], [3.69, 7.57, 7.99], [5.27, 7.68, 8.42], [5.23, 2.58, 8.49], [1.15, 0.05, 8.17], [1.86, 5.06, 8.13], [6.86, 2.46, 8.67], [1.88, 2.54, 8.76], [4.63, 3.93, 9.22], [4.53, 1.31, 9.25], [5.25, 7.79, 10.06], [6.91, 10.25, 10.33], [6.91, 5.06, 10.26], [3.13, 9.6, 10.11], [3.14, 5.84, 10.33], [0.89, 7.67, 10.5], [1.75, 1.25, 11.45], [1.76, 3.87, 11.45], [4.35, 2.55, 11.68], [7.04, 2.58, 11.86], [1.04, 2.56, 12.14], [1.04, 7.69, 12.14], [4.85, 5.13, 12.14], [4.85, -0.0, 12.14], [2.66, 7.69, 12.45], [5.32, 7.69, 12.66], [0.32, 9.01, 12.81], [0.32, 6.38, 12.81], [1.2, 2.56, 13.78], [2.77, 5.13, 14.04], [2.77, -0.0, 14.04], [6.58, 4.43, 14.04], [6.58, 0.7, 14.04], [4.34, 2.56, 14.3], [5.23, 6.38, 15.27], [5.23, 9.01, 15.27], [0.22, 7.69, 15.42], [2.89, 7.69, 15.62], [4.5, 7.69, 15.93], [4.5, 2.56, 15.93], [0.7, -0.0, 15.93], [0.7, 5.13, 15.93], [6.11, 2.56, 16.24], [1.17, 2.56, 16.45], [3.77, 3.88, 16.6], [3.77, 1.25, 16.6], [4.66, 7.69, 17.57], [6.23, -0.0, 17.83], [6.23, 5.13, 17.83], [2.42, 9.56, 17.83], [2.42, 5.83, 17.83], [0.19, 7.69, 18.09], [1.07, 1.25, 19.06], [1.07, 3.88, 19.06], [3.68, 2.56, 19.2], [6.34, 2.56, 19.41], [0.35, 2.56, 19.72], [0.34, 7.7, 19.73], [4.12, 5.16, 19.73], [4.18, 10.25, 19.71], [1.95, 7.71, 20.06], [4.63, 7.72, 20.24], [7.21, 9.0, 20.4], [7.24, 6.39, 20.42], [0.5, 2.58, 21.36], [2.07, 5.14, 21.68], [2.04, 0.06, 21.48], [5.88, 4.39, 21.49], [5.87, 0.64, 21.79], [3.72, 2.58, 21.75], [4.5, 6.38, 22.86], [4.45, 8.97, 22.83], [7.18, 7.62, 23.07], [2.2, 7.63, 23.43], [3.81, 7.68, 23.54], [3.69, 2.55, 23.39], [0.19, 10.15, 23.46], [7.25, 5.07, 23.57], [5.27, 2.59, 23.84], [0.41, 2.68, 24.1], [2.9, 3.87, 23.94], [2.84, 1.27, 23.85], [4.22, 7.73, 25.23], [5.03, 4.95, 24.92], [1.96, 9.68, 25.05], [6.19, 3.99, 38.09], [0.48, 6.06, 37.33], [6.19, 7.06, 35.42], [6.19, 4.15, 35.11], [0.48, 4.88, 32.95], [6.19, 7.09, 32.53], [0.48, 7.88, 30.58], [0.56, 4.99, 29.99], [6.24, 5.74, 27.89], [0.39, 8.06, 27.88], [0.48, 9.12, 38.09], [2.39, 0.93, 37.33], [0.48, 1.93, 35.42], [0.49, 9.28, 35.11], [2.39, 10.01, 32.95], [0.48, 1.96, 32.53], [2.39, 2.73, 30.52], [2.33, 10.1, 29.93], [0.43, 0.74, 27.75], [2.48, 2.93, 27.75], [2.38, 3.99, 38.09], [4.29, 6.06, 37.33], [2.39, 7.06, 35.42], [2.39, 4.15, 35.11], [4.29, 4.88, 32.95], [2.39, 7.09, 32.53], [4.28, 7.89, 30.38], [4.23, 4.97, 29.95], [2.35, 5.82, 27.66], [4.41, 7.95, 27.26], [4.29, 9.12, 38.09], [6.19, 0.93, 37.33], [4.29, 1.93, 35.42], [4.29, 9.28, 35.11], [6.19, 10.01, 32.95], [4.29, 1.96, 32.53], [6.2, 2.78, 30.55], [6.21, 10.11, 29.95], [4.27, 0.59, 27.71], [6.06, 2.87, 27.82]], "relaxed_positions_A": [[4.02, 5.11, 6.87], [6.89, 0.66, 6.71], [4.86, 2.61, 6.91], [6.08, 6.34, 7.97], [6.07, 8.96, 7.82], [0.96, 7.55, 7.85], [3.69, 7.57, 7.99], [5.27, 7.68, 8.42], [5.23, 2.58, 8.49], [1.15, 0.05, 8.17], [1.86, 5.06, 8.13], [6.86, 2.46, 8.67], [1.88, 2.54, 8.76], [4.63, 3.93, 9.22], [4.53, 1.31, 9.25], [5.25, 7.79, 10.06], [6.91, 10.25, 10.33], [6.91, 5.06, 10.26], [3.13, 9.6, 10.11], [3.14, 5.84, 10.33], [0.89, 7.67, 10.5], [1.75, 1.25, 11.45], [1.76, 3.87, 11.45], [4.35, 2.55, 11.68], [7.04, 2.58, 11.86], [1.04, 2.56, 12.14], [1.04, 7.69, 12.14], [4.85, 5.13, 12.14], [4.85, 0.0, 12.14], [2.66, 7.69, 12.45], [5.32, 7.69, 12.66], [0.32, 9.01, 12.81], [0.32, 6.38, 12.81], [1.2, 2.56, 13.78], [2.77, 5.13, 14.04], [2.77, 0.0, 14.04], [6.58, 4.43, 14.04], [6.58, 0.7, 14.04], [4.34, 2.56, 14.3], [5.23, 6.38, 15.27], [5.23, 9.01, 15.27], [0.22, 7.69, 15.42], [2.89, 7.69, 15.62], [4.5, 7.69, 15.93], [4.5, 2.56, 15.93], [0.7, 0.0, 15.93], [0.7, 5.13, 15.93], [6.11, 2.56, 16.24], [1.17, 2.56, 16.45], [3.77, 3.88, 16.6], [3.77, 1.25, 16.6], [4.66, 7.69, 17.57], [6.23, 0.0, 17.83], [6.23, 5.13, 17.83], [2.42, 9.56, 17.83], [2.42, 5.83, 17.83], [0.19, 7.69, 18.09], [1.07, 1.25, 19.06], [1.07, 3.88, 19.06], [3.68, 2.56, 19.2], [6.34, 2.56, 19.41], [0.34, 2.56, 19.72], [0.33, 7.7, 19.73], [4.12, 5.17, 19.72], [4.18, 10.25, 19.7], [1.94, 7.72, 20.07], [4.62, 7.72, 20.24], [7.2, 9.01, 20.39], [7.22, 6.4, 20.41], [0.5, 2.58, 21.36], [2.06, 5.16, 21.68], [2.02, 0.06, 21.48], [5.87, 4.39, 21.48], [5.85, 0.65, 21.79], [3.73, 2.58, 21.75], [4.48, 6.39, 22.87], [4.42, 8.98, 22.82], [7.16, 7.64, 23.06], [2.18, 7.64, 23.45], [3.79, 7.69, 23.56], [3.69, 2.56, 23.39], [0.19, 10.16, 23.43], [7.25, 5.09, 23.53], [5.27, 2.6, 23.84], [0.42, 2.7, 24.05], [2.9, 3.88, 23.94], [2.84, 1.28, 23.86], [4.19, 7.75, 25.25], [5.04, 4.96, 24.91], [1.93, 9.7, 25.06], [6.2, 3.91, 38.07], [0.49, 5.98, 37.32], [6.2, 6.97, 35.41], [6.2, 4.07, 35.1], [0.49, 4.8, 32.94], [6.2, 7.0, 32.52], [0.5, 7.8, 30.56], [0.55, 4.89, 29.94], [6.28, 5.81, 27.87], [0.45, 8.07, 27.85], [0.49, 9.03, 38.07], [2.4, 0.85, 37.32], [0.49, 1.84, 35.41], [0.49, 9.19, 35.1], [2.4, 9.92, 32.94], [0.49, 1.88, 32.52], [2.4, 2.64, 30.52], [2.38, 10.02, 29.93], [0.45, 0.71, 27.82], [2.41, 2.95, 27.77], [2.39, 3.91, 38.07], [4.3, 5.98, 37.32], [2.4, 6.97, 35.41], [2.4, 4.07, 35.1], [4.3, 4.8, 32.94], [2.4, 7.0, 32.52], [4.29, 7.8, 30.38], [4.27, 4.86, 29.88], [2.34, 5.82, 27.64], [4.38, 7.97, 27.28], [4.29, 9.03, 38.07], [6.2, 0.85, 37.32], [4.3, 1.84, 35.41], [4.3, 9.19, 35.1], [6.2, 9.92, 32.94], [4.3, 1.88, 32.52], [6.2, 2.66, 30.54], [6.21, 10.01, 29.95], [4.3, 0.65, 27.74], [6.18, 2.92, 27.82]], "largest_force_eV_per_A": 0.071}, "notes_on_the_results": {"warnings": ["Ba₃SiO₅'s bare levels, and so the dipole, are those of its partly filled plane, and may be far from a real surface's. So may the line-up, where the crystals hardly bond."]}, "run_times": ["structure search with the learned potential PET-MAD and D3 (130 atoms): 318 s on 16 vCPUs (AMD EPYC).", "r²SCAN+rVV10 potentials and edges of a bulk crystal in our DFT code (18 atoms): 9 s on 16 vCPUs (AMD EPYC).", "HSE06 band edges of a bulk crystal in our DFT code (18 atoms): 22 s on 16 vCPUs (Intel Xeon).", "r²SCAN+rVV10 relaxation of a slab in our DFT code, 3 runs (40 to 130 atoms): 36 to 383 s each on 16 vCPUs (AMD EPYC, Intel Xeon).", "r²SCAN+rVV10 single point of a slab in our DFT code, 3 runs (40 to 130 atoms): 40 to 457 s each on 16 vCPUs (AMD EPYC)."]}